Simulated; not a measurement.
{"material": "Fm-3m CaSe(100) on P-62m SrP(10-10)", "family": "junctions of semiconductors and insulators", "design": {"substrate": "SrP", "film": "CaSe", "fit": 1}, "method": "One abrupt interface between two stoichiometric slabs in vacuum, at 0 K, with the film strained to the substrate. Indices are on the axes of each space group's standard setting. Each crystal was relaxed beforehand in r²SCAN+rVV10 in VASP. The learned potential PET-MAD ranked its faces and endings, and with D3 chose the arrangement, and but for magnetic metals and some other magnets set the film's thinning and inner displacements and each slab's far face, which DFT holds as they are. r²SCAN+rVV10 in our DFT code (PAW, 480 eV, dipole correction) relaxed up to 6 Å on each side of the interface, and the same atoms of each slab alone, for up to three pairs of endings. The values are those of the pair with the highest work of separation less the cost of its two cuts, which is the potential's less what the bare slabs gain in DFT. Band edges are those of the unstrained bulk crystals in HSE06, plus any spin–orbit shift from r²SCAN in VASP, lined up by the atoms' potentials in each slab's middle, and followed to the interface along any field there.", "check_against_measurements": {"summary": "The valence offsets were compared with published measurements on 103 pairs, whatever face was measured, and the conduction offsets on 40, many of them derived from measured gaps. They were 0.91 and 0.93 eV off (root mean square). Half of the valence offsets were within 0.38 eV, but 19 missed by over 1 eV, and the worst by 3.9 eV. Sorted afterwards, those with a face that is said to be made neutral by a partly filled plane, or with a warning of a field, did no better than predicting no change, and those with a gap of over 6 eV were about 1.2 eV off. The work and the dipole are unchecked. About a fifth of the library was added after this comparison: most of its magnets, ordered alloys and semimetals, every crystal of over 24 atoms, and those with Pr, Nd or a noble gas.", "properties": {"valence offset": {"bar": "missed, with a mean error in a change of 0.92 eV, against a bar of 0.35 and 1.76 for predicting no change", "least_change_taken_as_resolved": "0.95 eV"}, "conduction offset": {"bar": "missed, with a mean error in a change of 0.70 eV, against a bar of 0.35 and 1.42 for predicting no change", "least_change_taken_as_resolved": "0.95 eV"}}}, "known_limit": "Our DFT code often warns that a k-mesh, which is shifted off Γ, lacks the crystal's symmetry. For 107 bulk crystals with that warning, the HSE06 gaps were within 0.1 eV of VASP's. Its effect on the slabs is untested.", "warnings": ["Nothing tests how far the two crystals would react in time, or whether this interface could be grown. Other faces, endings or oxygen contents can give very different values."], "caution": "Some of these results are doubtful; see the notes after them.", "substrate": {"formula": "SrP", "space_group": "P-62m", "lattice_lengths_A": [8.055, 8.055, 6.027], "face": "(10-10)", "cells_in_the_ending": 1, "outer_planes_before_relaxing": "SrP₂, Sr at 0.4 Å, Sr₂P₂ at 2.5 Å", "on_the_relaxed_bare_face": "each element's outermost atom lies at a depth of 0.0 Å for Sr and 0.1 Å for P", "hse06_gap_eV": 1.14, "r2scan_rvv10_gap_without_spin_orbit_coupling_eV": 0.73, "spin_orbit_coupling_included": true, "bare_ionisation_energy_eV": 3.21, "bare_electron_affinity_eV": 2.08}, "film": {"formula": "CaSe", "space_group": "Fm-3m", "lattice_lengths_A": [5.92, 5.92, 5.92], "face": "(100)", "cells_in_the_ending": 1, "outer_planes_before_relaxing": "CaSe, CaSe at 3.0 Å", "on_the_relaxed_bare_face": "each element's outermost atom lies at a depth of 0.0 Å for Se and 0.1 Å for Ca", "note": "The lattice lengths are the unstrained crystal's, and the bare levels the strained film's.", "hse06_gap_eV": 2.85, "r2scan_rvv10_gap_without_spin_orbit_coupling_eV": 2.46, "spin_orbit_coupling_included": true, "bare_ionisation_energy_eV": 4.9, "bare_electron_affinity_eV": 2.06}, "fit": "6 cells of CaSe(100) on 2 of SrP(10-10), with [011] along [1-210], in 97.1 Å² and 180 atoms; the film is strained by −3.8% and −4.0% in the plane and +1.3% along its normal", "values": {"valence_offset_eV": -1.51, "conduction_offset_eV": 0.2, "work_of_separation_J_per_m2": 0.85, "shortest_distance_across_A": 2.85, "interface_dipole_eV": 0.18, "alignment": "straddling (type I), with the lower conduction edge in SrP and the higher valence edge in SrP"}, "standard_errors": {}, "definitions": {"valence_offset_eV": "The film's valence edge less the substrate's.", "conduction_offset_eV": "The film's conduction edge less the substrate's.", "work_of_separation_J_per_m2": "The energy to part the interface into two relaxed slabs, with the film still strained.", "shortest_distance_across_A": "The shortest distance between an atom of the substrate and one of the film.", "interface_dipole_eV": "How far joining raises the film's levels against the substrate's, from where a common vacuum level puts them."}, "search": ["the learned potential PET-MAD, with D3's dispersion, relaxed 32 placings, and has a work of separation of 0.89 J/m² for this one", "SrP ends, before relaxing and in one cell of its face, in SrP₂, Sr at 0.4 Å, Sr₂P₂ at 2.5 Å", "CaSe ends, before relaxing and in one cell of its face, in CaSe, CaSe at 3.0 Å"], "other_endings": [], "bonding": "shortest distance across 2.85 Å (Ca–P, the film's atom first); contacts within 1.17 times their covalent radii and 0.7 Å of both atoms' shortest: Ca–P 4.1 per nm² at 2.85–3.07 Å, Se–Sr 5.1 per nm² at 3.14–3.60 Å, Ca–Sr 2.1 per nm² at 3.52–3.64 Å", "structure": {"cell_A": [[0.0, 8.055, 0.0], [-12.054, 0.0, 0.0], [0.0, 0.0, 60.48]], "symbols": "Sr P P Sr Sr Sr P P Sr P P Sr Sr P P Sr Sr Sr P P Sr P P Sr Sr P P Sr Sr Sr P P Sr P P Sr Sr P P Sr Sr Sr P P Sr P P Sr Sr P P Sr Sr Sr P P Sr P P Sr Sr P P Sr Sr Sr P P Sr P P Sr Sr P P Sr Sr Sr P P Sr P P Sr Sr P P Sr Sr Sr P P Sr P P Sr Ca Se Ca Se Ca Se Ca Se Ca Se Ca Se Ca Se Ca Se Ca Se Ca Se Ca Se Ca Se Ca Se Ca Se Ca Se Ca Se Ca Se Ca Se Ca Se Ca Se Ca Se Ca Se Ca Se Ca Se Ca Se Ca Se Ca Se Ca Se Ca Se Ca Se Ca Se Ca Se Ca Se Ca Se Ca Se Ca Se Ca Se Ca Se Ca Se Ca Se Ca Se Ca Se", "substrate_atoms": 96, "positions_from_the_learned_potential_A": [[-3.01, 5.83, 6.85], [-1.12, 8.03, 7.04], [-4.91, 8.03, 7.04], [-6.03, 2.64, 7.14], [-6.03, 6.46, 9.32], [-3.01, 1.12, 9.24], [-1.88, 4.02, 9.17], [-4.15, 4.03, 9.17], [-6.03, 2.8, 11.39], [-1.15, 0.0, 11.59], [-4.87, 0.0, 11.59], [-3.01, 5.48, 11.78], [-3.01, 1.45, 13.72], [-1.15, 4.03, 13.91], [-4.87, 4.03, 13.91], [-6.03, 6.83, 14.11], [-6.03, 2.45, 16.24], [-3.01, 5.15, 16.24], [-1.89, 8.05, 16.24], [-4.14, 8.05, 16.24], [-6.03, 6.83, 18.36], [-1.15, 4.03, 18.56], [-4.87, 4.03, 18.56], [-3.01, 1.45, 18.75], [-3.01, 5.48, 20.7], [-1.15, 8.05, 20.89], [-4.87, 8.05, 20.89], [-6.03, 2.8, 21.09], [-6.03, 6.48, 23.21], [-3.01, 1.12, 23.21], [-1.89, 4.03, 23.21], [-4.14, 4.03, 23.21], [-6.03, 2.8, 25.34], [-1.15, 0.0, 25.54], [-4.87, 0.0, 25.54], [-3.01, 5.48, 25.73], [-3.01, 1.45, 27.67], [-1.15, 4.03, 27.86], [-4.87, 4.03, 27.86], [-6.02, 6.82, 28.09], [-6.04, 2.43, 30.13], [-3.01, 5.15, 30.27], [-1.88, 8.05, 30.25], [-4.14, 8.05, 30.25], [-6.01, 6.73, 32.41], [-1.0, 3.95, 32.44], [-5.02, 3.96, 32.44], [-3.01, 1.69, 32.65], [-9.04, 5.83, 6.85], [-7.15, 8.03, 7.04], [-10.94, 8.03, 7.04], [-12.05, 2.64, 7.14], [-0.0, 6.46, 9.32], [-9.04, 1.12, 9.24], [-7.91, 4.02, 9.17], [-10.17, 4.03, 9.17], [0.0, 2.8, 11.39], [-7.18, 0.0, 11.59], [-10.9, 0.0, 11.59], [-9.04, 5.48, 11.78], [-9.04, 1.45, 13.72], [-7.18, 4.03, 13.91], [-10.9, 4.03, 13.91], [0.0, 6.83, 14.11], [0.0, 2.45, 16.24], [-9.04, 5.15, 16.24], [-7.92, 8.05, 16.24], [-10.16, 8.05, 16.24], [0.0, 6.83, 18.36], [-7.18, 4.03, 18.56], [-10.9, 4.03, 18.56], [-9.04, 1.45, 18.75], [-9.04, 5.48, 20.7], [-7.18, 8.05, 20.89], [-10.9, 8.05, 20.89], [0.0, 2.8, 21.09], [0.0, 6.48, 23.21], [-9.04, 1.12, 23.21], [-7.92, 4.03, 23.21], [-10.16, 4.03, 23.21], [0.0, 2.8, 25.34], [-7.18, 0.0, 25.54], [-10.9, 0.0, 25.54], [-9.04, 5.48, 25.73], [-9.04, 1.45, 27.67], [-7.18, 4.03, 27.86], [-10.9, 4.03, 27.86], [-0.01, 6.82, 28.09], [-12.04, 2.43, 30.13], [-9.04, 5.2, 30.11], [-7.9, 0.02, 30.26], [-10.18, 0.02, 30.26], [-0.02, 6.73, 32.41], [-7.27, 4.08, 32.27], [-10.8, 4.08, 32.26], [-9.05, 1.7, 32.61], [-9.02, 0.42, 53.5], [-7.01, 2.43, 53.63], [-7.01, 2.43, 50.61], [-9.02, 0.42, 50.57], [-9.02, 0.42, 47.6], [-7.01, 2.43, 47.6], [-7.01, 2.43, 44.6], [-9.02, 0.42, 44.6], [-9.02, 0.42, 41.6], [-7.01, 2.43, 41.6], [-7.03, 2.48, 38.58], [-9.02, 0.41, 38.74], [-9.02, 0.35, 36.0], [-7.08, 2.32, 35.51], [-5.0, 0.42, 53.5], [-2.99, 2.43, 53.63], [-2.99, 2.43, 50.61], [-5.0, 0.42, 50.57], [-5.0, 0.42, 47.6], [-2.99, 2.43, 47.6], [-2.99, 2.43, 44.6], [-5.0, 0.42, 44.6], [-5.0, 0.42, 41.6], [-2.99, 2.43, 41.6], [-2.99, 2.47, 38.63], [-5.0, 0.41, 38.67], [-5.01, 0.43, 35.87], [-3.0, 2.44, 35.68], [-0.98, 0.42, 53.5], [-11.02, 2.43, 53.63], [-11.03, 2.43, 50.61], [-0.98, 0.42, 50.57], [-0.98, 0.42, 47.6], [-11.03, 2.43, 47.6], [-11.03, 2.43, 44.6], [-0.98, 0.42, 44.6], [-0.98, 0.42, 41.6], [-11.03, 2.43, 41.6], [-11.01, 2.48, 38.58], [-0.99, 0.41, 38.66], [-0.98, 0.44, 35.86], [-10.96, 2.32, 35.52], [-9.02, 4.45, 53.5], [-7.01, 6.46, 53.63], [-7.01, 6.46, 50.61], [-9.02, 4.45, 50.57], [-9.02, 4.45, 47.6], [-7.01, 6.46, 47.6], [-7.01, 6.46, 44.6], [-9.02, 4.45, 44.6], [-9.02, 4.45, 41.6], [-7.01, 6.46, 41.6], [-7.02, 6.41, 38.62], [-9.02, 4.46, 38.56], [-9.03, 4.49, 34.78], [-7.0, 6.51, 35.43], [-5.0, 4.45, 53.5], [-2.99, 6.46, 53.63], [-2.99, 6.46, 50.61], [-5.0, 4.45, 50.57], [-5.0, 4.45, 47.6], [-2.99, 6.46, 47.6], [-2.99, 6.46, 44.6], [-5.0, 4.45, 44.6], [-5.0, 4.45, 41.6], [-2.99, 6.46, 41.6], [-2.99, 6.43, 38.73], [-4.99, 4.47, 38.46], [-5.04, 4.39, 35.26], [-3.0, 6.77, 34.66], [-0.98, 4.45, 53.5], [-11.02, 6.46, 53.63], [-11.03, 6.46, 50.61], [-0.98, 4.45, 50.57], [-0.98, 4.45, 47.6], [-11.03, 6.46, 47.6], [-11.03, 6.46, 44.6], [-0.98, 4.45, 44.6], [-0.98, 4.45, 41.6], [-11.03, 6.46, 41.6], [-11.02, 6.41, 38.62], [-1.0, 4.47, 38.46], [-0.95, 4.38, 35.27], [-11.05, 6.51, 35.43]], "relaxed_positions_A": [[-3.01, 5.83, 6.85], [-1.12, 8.03, 7.04], [-4.91, 8.03, 7.04], [-6.03, 2.64, 7.14], [-6.03, 6.46, 9.32], [-3.01, 1.12, 9.24], [-1.88, 4.02, 9.17], [-4.15, 4.03, 9.17], [-6.03, 2.8, 11.39], [-1.15, 0.0, 11.59], [-4.87, 0.0, 11.59], [-3.01, 5.48, 11.78], [-3.01, 1.45, 13.72], [-1.15, 4.03, 13.91], [-4.87, 4.03, 13.91], [-6.03, 6.83, 14.11], [-6.03, 2.45, 16.24], [-3.01, 5.15, 16.24], [-1.89, 8.05, 16.24], [-4.14, 8.05, 16.24], [-6.03, 6.83, 18.36], [-1.15, 4.03, 18.56], [-4.87, 4.03, 18.56], [-3.01, 1.45, 18.75], [-3.01, 5.48, 20.7], [-1.15, 8.05, 20.89], [-4.87, 8.05, 20.89], [-6.03, 2.8, 21.09], [-6.03, 6.48, 23.21], [-3.01, 1.12, 23.21], [-1.89, 4.03, 23.21], [-4.14, 4.03, 23.21], [-6.03, 2.8, 25.34], [-1.15, 0.0, 25.54], [-4.87, 0.0, 25.54], [-3.01, 5.48, 25.73], [-3.01, 1.45, 27.67], [-1.15, 4.03, 27.86], [-4.87, 4.03, 27.86], [-6.02, 6.82, 28.09], [-6.05, 2.43, 30.13], [-3.01, 5.13, 30.27], [-1.89, 8.04, 30.27], [-4.14, 8.04, 30.27], [-6.02, 6.71, 32.39], [-0.99, 3.92, 32.46], [-5.02, 3.93, 32.46], [-3.01, 1.7, 32.64], [-9.04, 5.83, 6.85], [-7.15, 8.03, 7.04], [-10.94, 8.03, 7.04], [-12.05, 2.64, 7.14], [-0.0, 6.46, 9.32], [-9.04, 1.12, 9.24], [-7.91, 4.02, 9.17], [-10.17, 4.03, 9.17], [0.0, 2.8, 11.39], [-7.18, 0.0, 11.59], [-10.9, 0.0, 11.59], [-9.04, 5.48, 11.78], [-9.04, 1.45, 13.72], [-7.18, 4.03, 13.91], [-10.9, 4.03, 13.91], [0.0, 6.83, 14.11], [0.0, 2.45, 16.24], [-9.04, 5.15, 16.24], [-7.92, 8.05, 16.24], [-10.16, 8.05, 16.24], [0.0, 6.83, 18.36], [-7.18, 4.03, 18.56], [-10.9, 4.03, 18.56], [-9.04, 1.45, 18.75], [-9.04, 5.48, 20.7], [-7.18, 8.05, 20.89], [-10.9, 8.05, 20.89], [0.0, 2.8, 21.09], [0.0, 6.48, 23.21], [-9.04, 1.12, 23.21], [-7.92, 4.03, 23.21], [-10.16, 4.03, 23.21], [0.0, 2.8, 25.34], [-7.18, 0.0, 25.54], [-10.9, 0.0, 25.54], [-9.04, 5.48, 25.73], [-9.04, 1.45, 27.67], [-7.18, 4.03, 27.86], [-10.9, 4.03, 27.86], [-0.01, 6.82, 28.09], [-12.03, 2.43, 30.12], [-9.04, 5.2, 30.12], [-7.91, 0.02, 30.27], [-10.17, 0.02, 30.26], [0.0, 6.71, 32.39], [-7.28, 4.08, 32.29], [-10.8, 4.08, 32.29], [-9.04, 1.7, 32.6], [-9.02, 0.42, 53.5], [-7.01, 2.43, 53.63], [-7.01, 2.43, 50.61], [-9.02, 0.42, 50.57], [-9.02, 0.42, 47.6], [-7.01, 2.43, 47.6], [-7.01, 2.43, 44.6], [-9.02, 0.42, 44.6], [-9.02, 0.42, 41.6], [-7.01, 2.43, 41.6], [-7.03, 2.48, 38.56], [-9.02, 0.4, 38.74], [-9.02, 0.36, 35.98], [-7.09, 2.34, 35.55], [-5.0, 0.42, 53.5], [-2.99, 2.43, 53.63], [-3.0, 2.43, 50.61], [-5.01, 0.42, 50.57], [-5.01, 0.42, 47.6], [-3.0, 2.43, 47.6], [-3.0, 2.43, 44.6], [-5.01, 0.42, 44.6], [-5.01, 0.42, 41.6], [-3.0, 2.43, 41.6], [-3.0, 2.46, 38.62], [-5.01, 0.4, 38.67], [-5.02, 0.44, 35.85], [-3.0, 2.42, 35.69], [-0.99, 0.42, 53.5], [-11.03, 2.43, 53.63], [-11.03, 2.43, 50.61], [-0.99, 0.42, 50.57], [-0.99, 0.42, 47.6], [-11.03, 2.43, 47.6], [-11.03, 2.43, 44.6], [-0.99, 0.42, 44.6], [-0.99, 0.42, 41.6], [-11.03, 2.43, 41.6], [-11.01, 2.48, 38.56], [-0.99, 0.41, 38.67], [-0.97, 0.44, 35.85], [-10.95, 2.34, 35.55], [-9.02, 4.44, 53.5], [-7.01, 6.46, 53.63], [-7.01, 6.46, 50.61], [-9.02, 4.44, 50.57], [-9.02, 4.44, 47.6], [-7.01, 6.46, 47.6], [-7.01, 6.46, 44.6], [-9.02, 4.44, 44.6], [-9.02, 4.44, 41.6], [-7.01, 6.46, 41.6], [-7.02, 6.41, 38.59], [-9.02, 4.46, 38.6], [-9.03, 4.48, 34.76], [-7.01, 6.51, 35.44], [-5.0, 4.44, 53.5], [-2.99, 6.46, 53.63], [-3.0, 6.46, 50.61], [-5.01, 4.44, 50.57], [-5.01, 4.44, 47.6], [-3.0, 6.46, 47.6], [-3.0, 6.46, 44.6], [-5.01, 4.44, 44.6], [-5.01, 4.44, 41.6], [-3.0, 6.46, 41.6], [-3.0, 6.44, 38.65], [-4.99, 4.46, 38.49], [-5.03, 4.39, 35.27], [-3.0, 6.69, 34.86], [-0.99, 4.44, 53.5], [-11.03, 6.46, 53.63], [-11.03, 6.46, 50.61], [-0.99, 4.44, 50.57], [-0.99, 4.44, 47.6], [-11.03, 6.46, 47.6], [-11.03, 6.46, 44.6], [-0.99, 4.44, 44.6], [-0.99, 4.44, 41.6], [-11.03, 6.46, 41.6], [-11.03, 6.41, 38.59], [-1.0, 4.46, 38.49], [-0.97, 4.38, 35.27], [-11.04, 6.51, 35.44]], "largest_force_eV_per_A": 0.039}, "notes_on_the_results": {"warnings": ["Alone, the slab of SrP has states deep in its gap, as a face that isn't fully reconstructed does. Its bare levels, the dipole and the work may therefore be far from a real surface's, and so may the line-up where the crystals hardly bond.", "In the slab of CaSe, the elements' potentials have shifted from the bulk's by amounts that differ by 0.35 eV, and their mean places its edges."]}, "run_times": ["structure search with the learned potential PET-MAD and D3 (180 atoms): 134 s on 16 vCPUs (Intel Xeon).", "r²SCAN+rVV10 potentials and edges of a bulk crystal in our DFT code, 2 runs (2 to 12 atoms): 7 to 9 s each on 16 vCPUs (AMD EPYC).", "HSE06 band edges of a bulk crystal in our DFT code, 2 runs (2 to 12 atoms): 5 to 15 s each on 16 vCPUs (AMD EPYC).", "r²SCAN+rVV10 relaxation of a slab in our DFT code, 3 runs (84 to 180 atoms): 33 to 567 s each on 16 vCPUs (AMD EPYC).", "r²SCAN+rVV10 single point of a slab in our DFT code, 3 runs (84 to 180 atoms): 42 to 406 s each on 16 vCPUs (AMD EPYC)."]}